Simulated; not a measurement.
{"formula": "Sr2(PO4)Cl", "space_group": "Pbcm", "property": "Bader charges", "method": {"name": "r²SCAN, with Bader's analysis of the density", "program": "our DFT code", "known_error": "In our tests on over 100 crystals, our DFT code's and VASP's mean charges of an element differed by 0.01 e in the median, and by about 0.3 e at most, in perchlorates, where our DFT code's match a calculation with all the electrons."}, "notes": ["A Bader charge is not an oxidation state: in a salt it's usually smaller, and in an alloy it also counts how the atoms share the space.", "Our own script averages the atoms' charges, and gives any maximum of the density on a bond between two like atoms of a non-metal or metalloid to those atoms.", "The remaining notes are on the crystal's structure and ground state.", "The gap in r²SCAN is typically 20 to 30% too narrow, by our tests."], "values": {"mean_charges_e": {"Sr": 1.67, "P": 3.86, "O": -1.59, "Cl": -0.82}, "mean_basin_volumes_Å3": {"Sr": 17.1, "P": 2.8, "O": 16.1, "Cl": 31.8}}, "structure": {"cell": {"a": 6.427, "b": 7.356, "c": 11.299}, "sites": [["Sr", "4c", 0.1344, 0.25, 0], ["Sr", "4d", 0.373, 0.5341, 0.25], ["P", "4c", 0.6365, 0.25, 0], ["O", "8e", 0.2232, 0.5843, 0.0247], ["O", "8e", 0.4943, 0.2226, 0.6097], ["Cl", "4d", 0.0117, 0.292, 0.25]], "relaxed_in": "r²SCAN", "starting_structure": "a guess, made by putting other elements into another crystal's structure, and relaxing or resizing it with learned potentials"}, "ground_state": {"method": "r²SCAN", "program": "our DFT code", "energy_above_hull_meV_per_atom": 0, "magnetic_order": "none"}, "run_times": {"this_property": ["Our DFT code, r²SCAN single point with Bader charges (32 atoms, 90 k-points): 30 s on 16 vCPUs (Intel Xeon)."]}}